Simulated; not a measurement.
{"title": "Diffusion of B through Fe, as an interstitial", "series": ["B in elemental metals, between the sites", "Light impurities in Fe, between the sites"], "method": "Plane-wave PAW DFT in VASP 6.6.1, in a neutral periodic cell of the ideal crystal, of fixed size, with no spin–orbit coupling. The crystal is treated as wholly ferromagnetic, even above its Curie point, and RPBE leads since r²SCAN overstates such metals' magnetism. No other magnetic order was tried. The learned potentials PET-OMat-S 1.0 and PET-MAD-S 1.6 proposed structures and shaped the optimiser's steps, and give none of the values. PET-MAD-S 1.6 found no usable interstitial path here. RPBE relaxed them with quicker settings: a coarse 2×2×2 k-mesh, a smearing of 0.2 eV, a cutoff of 400 eV, and softer PAW datasets, some with fewer semicore shells. Those also gave the guest's force constants, by central differences with the host held still. Its final energies are single points at 500 eV, with the recommended or harder datasets, on a 5×5×5 mesh in the coarse mesh's density (Harris's energy), extrapolated from a smearing of 0.1 eV to none. For those each structure was given any symmetry that it had within 0.1 Å, and stretched to those datasets' lattice, which was relaxed at 800 eV. r²SCAN and PBEsol gave single points at those structures on the coarse mesh, stretched to each one's own lattice, and take RPBE's correction for the mesh and its force constants. Each relaxed its own gases and elements.", "search": "Between them the potentials found 9 forms and tried 19 paths. RPBE's runs on those that could matter numbered 4 for single points, 1 for relaxations and 1 for searches for saddles. Each new saddle that converged was followed down to its ends. Twenty random cases were searched again, harder and from another seed but with the same potentials. They gave no path that was over 0.02 eV (1%) lower. The guest may push out a host atom that stays near, but the crystal has no other defect. In a real film, grain boundaries are often much faster than the lattice.", "definitions": "A migration barrier is the highest saddle of the lowest path found on which the guest can travel without end in those directions, over its lowest form. Directions are on the conventional cell's three axes. The diffusivity is a lone interstitial's, from harmonic transition-state theory for each hop found, summed over the crystal's network of them. It counts only the guest's own vibrations, and leaves out the host's, tunnelling, recrossing, expansion, melting and changes of phase. The theory fails where a barrier is under a few kT, and an error of 0.1 eV is 0.75 decades at 400 °C. The activation energy and D₀ are those of the tangent to ln D against 1/kT. The permeability is the interstitials' steady flux times a film's thickness, with 1 bar of each named gas on one side and no guest on the other. It assumes a dilute solution, surfaces in equilibrium with the gases, and that no compound of the guest forms, so under a reactive gas it's only a coefficient, to be scaled down to the guest's real activity. A relaxation volume is the defect's swelling of the crystal at a fixed shape: the rise in the cell's pressure times its volume, over the bulk modulus for an even scaling of the perfect crystal. A free crystal's can differ much where the crystal is anisotropic or its atoms shift under pressure, and a small one even in sign. The strain energy is roughly what the even swelling would release, and hasn't been taken off.", "known_errors": "The main method was set against measurements of B, C, N or O in metals, few of which are the metals of chips: 17 activation energies were off by 11% on average (0.16 eV, at worst 0.59, and 8 too high), and their changes between hosts by 43%, with the right sign in 26 of the 27 large ones; 14 diffusivities were off by 1.3 decades on average (at worst 2.8, and 2 too high). That missed our marks for the diffusivities. Any other quantity here is unchecked. In tests, a still finer mesh moved barriers by up to 0.04 eV (3%) in eight cases, harder datasets at 600 eV by up to 0.01 eV (1%) in six, and a self-consistent density by as much in five. The fine mesh's own correction can be 0.2 eV (about 10%), so the path that the coarse one chose may not be quite the lowest. The cell's size wasn't tested. Relaxation volumes come from the coarse mesh, and were up to 12% off for five interstitials, and probably about 20% for copper's vacancy, though one doubtful test gave 50%. A hop that seemed to lie well under the highest had only one single point, which can miss its top.", "host": {"name": "Fe", "structure": "body-centred cubic", "space_group": "Im-3m (229)", "RPBE lattice constants, Å": [2.862, 2.862, 2.862], "RPBE bulk modulus, under a uniform stretch with no relaxation, GPa": 164, "supercell": "108 sites, about 12 Å or more from their images", "moment, μB per atom": {"RPBE": 2.27, "r²SCAN": 2.71, "PBEsol": 2.08}}, "traps": "In RPBE, a vacancy binds this guest by 2.08 eV. With vacancies in equilibrium, RPBE has only about 10^-2 of the guests as interstitials at 400 °C. So a measured diffusivity would be that much lower, unless the guest moves faster with vacancies, which wasn't calculated. Such traps lower the effective diffusivity, but not the steady permeation by interstitials.", "values": {"migration barrier in all three dimensions, eV": {"static": {"RPBE": 0.68, "r²SCAN": 0.72, "PBEsol": 0.62}, "with zero-point energies": {"RPBE": 0.64, "r²SCAN": 0.69, "PBEsol": 0.58}}, "agreement": "RPBE, r²SCAN and PBEsol put the lowest static barrier from 0.62 to 0.72 eV, a spread of 15% of RPBE's value.", "diffusivity": {"log₁₀ D, with D in m²/s": {"100 °C": {"RPBE": -15.7, "r²SCAN": -16.4, "PBEsol": -14.9}, "400 °C": {"RPBE": -11.7, "r²SCAN": -12.1, "PBEsol": -11.3}, "800 °C": {"RPBE": -9.8, "r²SCAN": -10.1, "PBEsol": -9.6}}, "activation energy at 400 °C, eV": {"RPBE": 0.67, "r²SCAN": 0.72, "PBEsol": 0.61}, "log₁₀ D₀ at 400 °C, with D₀ in m²/s": {"RPBE": -6.7, "r²SCAN": -6.7, "PBEsol": -6.7}}, "log₁₀ of the permeability, in atoms m⁻¹ s⁻¹": {"under B₂H₆ and H₂": {"100 °C": {"RPBE": 9.5, "r²SCAN": 9.4, "PBEsol": 7.1}, "400 °C": {"RPBE": 17.6, "r²SCAN": 17.6, "PBEsol": 16.3}, "800 °C": {"RPBE": 21.5, "r²SCAN": 21.5, "PBEsol": 20.7}}}}, "the lowest form, in RPBE": {"form": "The guest lies 1.43 Å from the nearest site, which is one of Fe.", "guest's nearest atoms' distances, Å": {"Fe": [1.83, 1.83, 2.02, 2.02, 2.02, 2.02]}, "guest's Bader charge, e": -0.5, "guest's Bader volume, Å³": 7.5, "guest's moment, μB": -0.16, "change in the cell's moment, μB": -0.7, "quanta of the guest's vibrations, meV": [66, 66, 105], "relaxation volume, Å³": 11.9, "strain energy of the fixed cell, eV": 0.06, "atoms around the guest (x y z from it, Å)": "Fe 0.00 0.00 -1.83; Fe 0.00 0.00 1.83; Fe 1.43 -1.43 0.00; Fe -1.43 1.43 0.00; Fe -1.43 -1.43 0.00; Fe 1.43 1.43 0.00; Fe 2.85 0.00 1.45; Fe 0.00 2.85 1.45; Fe 0.00 -2.85 -1.45; Fe -2.85 0.00 -1.45; Fe 0.00 -2.85 1.45; Fe -2.85 0.00 1.45; Fe 2.85 0.00 -1.45; Fe 0.00 2.85 -1.45"}, "the highest saddle for travel in all three dimensions, in RPBE": {"on a hop in which": "the guest moves 1.43 Å", "form": "The guest lies 1.6 Å from the nearest site, which is one of Fe.", "guest's nearest atoms' distances, Å": {"Fe": [1.89, 1.89, 1.89, 1.89]}, "guest's Bader charge, e": -0.44, "guest's Bader volume, Å³": 7.7, "guest's moment, μB": -0.15, "change in the cell's moment, μB": -0.7, "quanta of the guest's vibrations across the path, meV": [85, 85], "relaxation volume, Å³": 12.2, "strain energy of the fixed cell, eV": 0.06, "atoms around the guest (x y z from it, Å)": "Fe 0.00 0.74 -1.74; Fe 1.74 -0.74 0.00; Fe 0.00 0.74 1.74; Fe -1.74 -0.74 0.00; Fe -1.38 2.04 0.00; Fe 0.00 -2.04 -1.38; Fe 0.00 -2.04 1.38; Fe 1.38 2.04 0.00; Fe 2.91 0.72 1.47; Fe -1.47 -0.72 -2.91; Fe -2.91 0.72 -1.47; Fe 1.47 -0.72 2.91; Fe -2.91 0.72 1.47; Fe -1.47 -0.72 2.91; Fe 2.91 0.72 -1.47; Fe 1.47 -0.72 -2.91"}, "path": {"about": "These hops can be repeated without end, with any steps between forms that differ by under 0.35 Å, which are taken to have no barrier and aren't listed. Energies here are RPBE's with the quicker settings, which can be 0.1 eV or more off, over form A, which is the lowest. A form with no energy wasn't fully relaxed in DFT, and its shape may be a learned potential's.", "forms": {"A": {"energy, eV": 0.0, "form": "The guest lies 1.43 Å from the nearest site, which is one of Fe.", "guest's nearest atoms' distances, Å": {"Fe": [1.83, 1.83, 2.02, 2.02, 2.02, 2.02]}}}, "hops": [{"from": "A", "to": "A", "in which": "the guest moves 1.43 Å", "top, eV": 0.65}]}, "run_times": ["a perfect crystal, relaxed in r²SCAN in VASP, 3 runs (1 to 12 atoms): 82 to 417 s each on 32 vCPUs (AMD EPYC, Intel Xeon).", "a perfect crystal, relaxed in PBEsol in VASP, 3 runs (1 to 12 atoms): 87 to 209 s each on 32 vCPUs (AMD EPYC, Intel Xeon).", "a perfect crystal, relaxed in RPBE in VASP, 4 runs (1 to 12 atoms): 46 to 324 s each on 32 vCPUs (AMD EPYC, Intel Xeon).", "a reference gas, relaxed in r²SCAN in VASP, with its vibrations, 2 runs (2 to 8 atoms): 197 to 926 s each on 16 vCPUs (AMD EPYC).", "a reference gas, relaxed in PBEsol in VASP, with its vibrations, 2 runs (2 to 8 atoms): 195 to 347 s each on 16 vCPUs (AMD EPYC).", "a reference gas, relaxed in RPBE in VASP, with its vibrations, 2 runs (2 to 8 atoms): 90 to 338 s each on 16 vCPUs (AMD EPYC).", "single points in RPBE in VASP, with Bader charges by critic2, and RPBE's levels on the fine mesh, 3 runs (108 to 109 atoms): 3,252 to 4,105 s each on 32 vCPUs (AMD EPYC, Intel Xeon).", "a r²SCAN single point in VASP, on the coarse mesh, 3 runs (108 to 109 atoms): 3,964 to 7,660 s each on 16 vCPUs (AMD EPYC, Intel Xeon).", "a PBEsol single point in VASP, on the coarse mesh, 3 runs (108 to 109 atoms): 2,695 to 4,716 s each on 16 vCPUs (AMD EPYC).", "a search for forms and paths with the learned potential PET-OMat-S 1.0, which only proposes structures (109 atoms): 218 s on 8 vCPUs (Intel Xeon).", "a search for forms and paths with the learned potential PET-MAD-S 1.6, which only proposes structures (109 atoms): 160 s on 8 vCPUs (AMD EPYC).", "the choice of the next runs, with any further paths from the learned potential PET-OMat-S 1.0, 3 runs: 2 to 3 s each on 4 vCPUs (AMD EPYC).", "a RPBE single point in VASP, to screen a proposed structure, 4 runs (109 atoms): 1,603 to 3,101 s each on 16 vCPUs (AMD EPYC, Intel Xeon).", "a RPBE relaxation in VASP, with the guest's force constants (109 atoms): 3,737 s on 32 vCPUs (AMD EPYC).", "a RPBE search for a saddle in VASP, with the guest's force constants and a descent to its ends (109 atoms): 4,270 s on 32 vCPUs (Intel Xeon)."]}